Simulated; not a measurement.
{"material": "amorphous Si₅₉Ta₂₃Sc₁₈ oxynitride with 25% N", "family": "silicate, aluminate and oxynitride glasses", "design": {"Al": 0, "Mg": 0, "Sr": 0, "La": 0, "Y": 0, "Sc": 18, "Ta": 23, "Ti": 0, "nitrogen": 25}, "nominal_atomic_percent": {"Si": 21.07, "Ta": 8.21, "Sc": 6.43, "O": 48.21, "N": 16.07}, "method": "One small cell of this glass, which a learned potential quenched from the melt. r²SCAN in the DFT code relaxed the atoms without spin, in a cell whose volume the potential had set, and HSE06 was run on the result. A gap lies between a cell's highest filled and lowest empty levels at Γ, so tail and defect states count. The formation energy is from the elements' crystals and O₂ and N₂ molecules, with no correction. The quench is many orders of magnitude faster than any real melt's, and the glass has no hydrogen or pores, so a deposited film may be denser or lighter. This composition may crystallise, unmix or lose nitrogen when it is really melted.", "check_against_measurements": "None of these values has been checked against measurements.", "atoms_in_the_cell": {"N": 13, "O": 37, "Sc": 5, "Si": 17, "Ta": 6}, "shows_crystalline_order": false, "formation_energy_ev_per_atom": -2.492, "r2scan_gap_ev": 2.914, "hse06_gap_ev": 3.839, "relaxation": {"converged": true, "steps": 10, "energy_change_ev": -0.299, "largest_force_left_ev_per_angstrom": 0.056}, "structure_from_the_learned_potential": {"cubic_cell_side_angstrom": 10.221, "positions_angstrom": {"N": [[1.987, 4.533, 2.99], [0.743, 4.235, 0.272], [9.641, 6.041, 2.056], [0.358, 4.522, 7.59], [2.738, 3.22, 8.593], [8.626, 5.378, 9.561], [6.464, 4.424, 4.112], [3.202, 7.724, 6.439], [1.901, 7.372, 2.988], [3.121, 5.455, 0.984], [5.703, 6.898, 5.573], [9.487, 6.566, 4.547], [5.449, 2.543, 10.039]], "O": [[9.551, 2.065, 6.429], [0.685, 7.73, 6.598], [0.487, 1.244, 8.924], [2.206, 5.858, 8.72], [8.298, 9.006, 4.985], [3.972, 2.897, 3.881], [4.722, 5.507, 8.898], [7.14, 0.868, 7.13], [5.962, 2.228, 2.442], [8.369, 3.938, 1.64], [4.334, 6.023, 3.332], [5.185, 9.663, 6.06], [4.184, 8.582, 3.98], [3.287, 0.261, 9.825], [9.522, 0.983, 4.02], [2.678, 2.561, 1.16], [8.386, 2.645, 8.963], [1.399, 2.479, 4.701], [3.624, 7.801, 9.93], [7.052, 7.98, 0.282], [2.112, 10.18, 7.2], [6.487, 4.187, 7.617], [4.648, 1.786, 7.333], [7.447, 8.005, 7.835], [9.899, 8.765, 2.926], [7.973, 0.026, 9.477], [7.607, 9.986, 2.612], [6.914, 6.675, 3.134], [5.508, 9.311, 8.865], [2.766, 4.617, 5.554], [9.268, 3.637, 4.314], [1.742, 9.378, 4.786], [5.028, 9.616, 1.213], [5.991, 1.81, 5.048], [2.788, 10.169, 2.475], [9.427, 9.507, 7.267], [8.227, 5.957, 6.78]], "Sc": [[4.073, 1.305, 1.717], [6.508, 8.469, 2.079], [1.849, 5.969, 6.618], [6.268, 6.249, 7.454], [7.228, 2.361, 0.767]], "Si": [[2.875, 5.986, 2.63], [4.582, 8.214, 5.566], [1.411, 4.329, 8.884], [5.715, 0.933, 6.384], [5.753, 5.986, 4.124], [4.365, 9.244, 9.999], [3.479, 6.195, 9.738], [9.42, 4.951, 0.752], [1.946, 8.824, 6.3], [5.656, 2.908, 3.905], [2.635, 8.936, 3.471], [8.837, 9.791, 3.631], [2.53, 3.606, 4.323], [0.126, 7.196, 3.118], [2.097, 4.034, 1.334], [10.003, 2.277, 4.871], [7.082, 8.903, 9.189]], "Ta": [[2.273, 1.271, 8.557], [4.882, 3.371, 8.53], [8.925, 7.804, 6.302], [8.465, 5.159, 3.508], [8.675, 4.401, 8.024], [8.883, 0.955, 7.914]]}}, "structure_relaxed_by_dft": {"cubic_cell_side_angstrom": 10.221, "positions_angstrom": {"N": [[2.046, 4.514, 2.963], [0.747, 4.22, 0.266], [9.653, 6.008, 2.102], [0.324, 4.536, 7.568], [2.684, 3.165, 8.562], [8.626, 5.405, 9.592], [6.45, 4.383, 4.081], [3.19, 7.75, 6.49], [1.917, 7.357, 3.027], [3.115, 5.47, 0.955], [5.618, 6.848, 5.562], [9.544, 6.559, 4.568], [5.531, 2.683, 9.879]], "O": [[9.638, 1.97, 6.41], [0.674, 7.743, 6.663], [0.443, 1.217, 9.05], [2.19, 5.832, 8.71], [8.341, 8.99, 5.013], [3.97, 2.847, 3.892], [4.702, 5.545, 8.826], [7.198, 0.88, 7.032], [5.896, 2.213, 2.344], [8.383, 3.928, 1.623], [4.375, 6.075, 3.253], [5.218, 9.635, 6.084], [4.134, 8.611, 4.025], [3.29, 0.252, 9.899], [9.543, 0.967, 3.978], [2.717, 2.551, 1.131], [8.383, 2.684, 8.935], [1.416, 2.469, 4.679], [3.631, 7.794, 9.921], [7.076, 8.0, 0.286], [2.122, 0.006, 7.262], [6.494, 4.255, 7.568], [4.749, 1.844, 7.212], [7.431, 8.058, 7.846], [9.902, 8.735, 2.921], [7.923, 0.092, 9.474], [7.593, 9.922, 2.666], [6.958, 6.673, 3.189], [5.497, 9.336, 8.908], [2.785, 4.63, 5.538], [9.268, 3.6, 4.327], [1.7, 9.366, 4.856], [4.993, 9.556, 1.277], [6.043, 1.709, 4.91], [2.662, 10.177, 2.556], [9.421, 9.504, 7.347], [8.212, 6.024, 6.791]], "Sc": [[3.961, 1.225, 1.823], [6.52, 8.421, 2.086], [1.849, 5.959, 6.6], [6.238, 6.292, 7.436], [7.215, 2.424, 0.68]], "Si": [[2.898, 5.986, 2.606], [4.559, 8.205, 5.58], [1.378, 4.314, 8.859], [5.76, 0.924, 6.298], [5.756, 5.946, 4.105], [4.358, 9.232, 10.042], [3.472, 6.197, 9.701], [9.441, 4.939, 0.775], [1.933, 8.854, 6.378], [5.659, 2.873, 3.837], [2.582, 8.924, 3.535], [8.859, 9.765, 3.634], [2.542, 3.598, 4.32], [0.154, 7.18, 3.138], [2.129, 4.029, 1.306], [10.03, 2.251, 4.852], [7.078, 8.945, 9.207]], "Ta": [[2.196, 1.26, 8.679], [4.897, 3.416, 8.376], [8.942, 7.853, 6.373], [8.493, 5.173, 3.558], [8.658, 4.473, 8.043], [8.861, 1.005, 7.917]]}}, "run_times": ["a learned potential's quench at 7 K/ps in LAMMPS, 4 melts to a run, 4 runs (398 to 403 atoms): 4,230 to 4,466 s each on 4 vCPUs (AMD EPYC).", "a learned potential's quench of 6 small cells in LAMMPS (78 atoms): 223 s on 4 vCPUs (AMD EPYC).", "r²SCAN relaxation, 6 runs (78 to 81 atoms): 32 to 181 s each on 16 vCPUs (AMD EPYC, Intel Xeon).", "r²SCAN single point, 6 runs (78 to 81 atoms): 5 to 14 s each on 16 vCPUs (AMD EPYC, Intel Xeon).", "HSE06 single point, 6 runs (78 to 81 atoms): 14 to 49 s each on 16 vCPUs (AMD EPYC, Intel Xeon)."]}